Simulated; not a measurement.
{"series": "Wet etching by HF₂⁻, with 3 further water molecules: Si–H on cages cut from silicon", "what_changes": "the site", "about": "These values are gathered from the members' own records, and the series may have further members that aren't given here. A pair of members is compared in the methods that have both. The methods disagree on it if two put it in opposite orders, each by more than any stated margin, and it's otherwise too close to tell if one is within that margin. Signs are counted likewise. A percentage is null where the mean size is within the margin. Agreement between methods doesn't show that they're right.", "quantities": [{"quantity": "the free-energy barrier at 25 °C, in kJ/mol, as the largest rise from the separate reactants, their complex or an intermediate", "methods_and_checks": ["Each cluster is a free molecule, whose name gives the bond that breaks after a dash, or as atoms 1 and 2 of its SMILES, and one step's rate isn't a film's etch rate. The functionals' values are def2-TZVPD single points by PySCF 2.15.1, in SMD water unless another continuum is named, on B3LYP-D4's structures, which a learned potential proposed, and with B3LYP-D4's vibrations. Any CCSD(T) is Psi4 1.11's DLPNO, with MP2's correction to the basis limit and ωB97M-V's solvation. The separate reactants are the cluster alone, and the etchant with its waters, each at 1 mol/L but for water, which is pure. Every method's barrier is along the path whose top is the lowest found by ωB97M-V, though it may start from a minimum beside that path, and every method's highest free energy is on that same path, which needn't be the lowest by the other methods. These calculations missed their check against measurements. ωB97M-V's barriers are 13 kJ/mol (17%) off on average for molecules in water, and order 49 of 53 clearly different pairs rightly, but its differences are about as far off as the measured ones are large. Against films' etch rates it's 27 kJ/mol (30%) off for Si, Ge and their compounds, and 44 (54%) too low for metals' oxides. It orders only 24 of 35 clear pairs of films rightly, and wrongly makes nitride faster than silica in dilute HF, and Ge slower than Si in H₂O₂."], "members": [{"member": "Si–H at a corner of a ten-atom cage cut from silicon and capped with H, as on a (111) face", "note": "Associative.", "ωB97M-V": 133.3, "PBE0-D3(BJ)": 127.5, "r²SCAN-D4": 114.2, "LC-ωPBE-D3(BJ)": 145.3, "ωB97M-V in C-PCM": 132.3}, {"member": "SiH–H on an edge of a ten-atom cage cut from silicon and capped with H, as on a (100) face", "note": "Associative.", "ωB97M-V": 92.3, "PBE0-D3(BJ)": 93.3, "r²SCAN-D4": 84.1, "LC-ωPBE-D3(BJ)": 96.5, "ωB97M-V in C-PCM": 103.2}, {"member": "Si(OH)–H on an edge of a ten-atom cage cut from silicon and capped with H, as on a (100) face", "note": "Associative.", "ωB97M-V": 85.4, "PBE0-D3(BJ)": 80.9, "r²SCAN-D4": 65.6, "LC-ωPBE-D3(BJ)": 89.5, "ωB97M-V in C-PCM": 91.3}, {"member": "Si–H on the dimer of a nine-atom cage cut from Si(100) and capped with H", "note": "Associative.", "ωB97M-V": 121.1, "PBE0-D3(BJ)": 114.4, "r²SCAN-D4": 102.7, "LC-ωPBE-D3(BJ)": 132.1, "ωB97M-V in C-PCM": 121.6}], "agreement": {"margin": 4.0, "all methods": {"on_each_member's_sign": {"agree": 4, "disagree": 0}, "on_each_pair's_order": {"agree": 6, "disagree": 0}}, "PBE0-D3(BJ) against ωB97M-V": {"on_each_member's_sign": {"agree": 4, "disagree": 0}, "on_each_pair's_order": {"agree": 6, "disagree": 0}, "mean_difference": -4.0, "mean_absolute_difference_as_percent_of_the_mean_size": 4.2, "mean_absolute_difference_in_changes_between_members_as_percent_of_their_mean_size": 14.1}, "r²SCAN-D4 against ωB97M-V": {"on_each_member's_sign": {"agree": 4, "disagree": 0}, "on_each_pair's_order": {"agree": 6, "disagree": 0}, "mean_difference": -16.4, "mean_absolute_difference_as_percent_of_the_mean_size": 15.2, "mean_absolute_difference_in_changes_between_members_as_percent_of_their_mean_size": 20.6}, "LC-ωPBE-D3(BJ) against ωB97M-V": {"on_each_member's_sign": {"agree": 4, "disagree": 0}, "on_each_pair's_order": {"agree": 6, "disagree": 0}, "mean_difference": 7.82, "mean_absolute_difference_as_percent_of_the_mean_size": 7.2, "mean_absolute_difference_in_changes_between_members_as_percent_of_their_mean_size": 17.7}, "ωB97M-V in C-PCM against ωB97M-V": {"on_each_member's_sign": {"agree": 4, "disagree": 0}, "on_each_pair's_order": {"agree": 6, "disagree": 0}, "mean_difference": 4.07, "mean_absolute_difference_as_percent_of_the_mean_size": 4.2, "mean_absolute_difference_in_changes_between_members_as_percent_of_their_mean_size": 23.8}}}, {"quantity": "the path's highest free energy above the separate reactants at 25 °C, in kJ/mol", "methods_and_checks": ["Each cluster is a free molecule, whose name gives the bond that breaks after a dash, or as atoms 1 and 2 of its SMILES, and one step's rate isn't a film's etch rate. The functionals' values are def2-TZVPD single points by PySCF 2.15.1, in SMD water unless another continuum is named, on B3LYP-D4's structures, which a learned potential proposed, and with B3LYP-D4's vibrations. Any CCSD(T) is Psi4 1.11's DLPNO, with MP2's correction to the basis limit and ωB97M-V's solvation. The separate reactants are the cluster alone, and the etchant with its waters, each at 1 mol/L but for water, which is pure. Every method's barrier is along the path whose top is the lowest found by ωB97M-V, though it may start from a minimum beside that path, and every method's highest free energy is on that same path, which needn't be the lowest by the other methods. These calculations missed their check against measurements. ωB97M-V's barriers are 13 kJ/mol (17%) off on average for molecules in water, and order 49 of 53 clearly different pairs rightly, but its differences are about as far off as the measured ones are large. Against films' etch rates it's 27 kJ/mol (30%) off for Si, Ge and their compounds, and 44 (54%) too low for metals' oxides. It orders only 24 of 35 clear pairs of films rightly, and wrongly makes nitride faster than silica in dilute HF, and Ge slower than Si in H₂O₂."], "members": [{"member": "Si–H at a corner of a ten-atom cage cut from silicon and capped with H, as on a (111) face", "ωB97M-V": 133.3, "PBE0-D3(BJ)": 127.5, "r²SCAN-D4": 114.2, "LC-ωPBE-D3(BJ)": 145.3, "ωB97M-V in C-PCM": 132.3}, {"member": "SiH–H on an edge of a ten-atom cage cut from silicon and capped with H, as on a (100) face", "ωB97M-V": 92.3, "PBE0-D3(BJ)": 93.3, "r²SCAN-D4": 84.1, "LC-ωPBE-D3(BJ)": 96.5, "ωB97M-V in C-PCM": 103.2}, {"member": "Si(OH)–H on an edge of a ten-atom cage cut from silicon and capped with H, as on a (100) face", "ωB97M-V": 85.4, "PBE0-D3(BJ)": 80.9, "r²SCAN-D4": 65.6, "LC-ωPBE-D3(BJ)": 89.5, "ωB97M-V in C-PCM": 91.3}, {"member": "Si–H on the dimer of a nine-atom cage cut from Si(100) and capped with H", "ωB97M-V": 121.1, "PBE0-D3(BJ)": 114.4, "r²SCAN-D4": 102.7, "LC-ωPBE-D3(BJ)": 132.1, "ωB97M-V in C-PCM": 121.6}], "agreement": {"margin": 4.0, "all methods": {"on_each_member's_sign": {"agree": 4, "disagree": 0}, "on_each_pair's_order": {"agree": 6, "disagree": 0}}, "PBE0-D3(BJ) against ωB97M-V": {"on_each_member's_sign": {"agree": 4, "disagree": 0}, "on_each_pair's_order": {"agree": 6, "disagree": 0}, "mean_difference": -4.0, "mean_absolute_difference_as_percent_of_the_mean_size": 4.2, "mean_absolute_difference_in_changes_between_members_as_percent_of_their_mean_size": 14.1}, "r²SCAN-D4 against ωB97M-V": {"on_each_member's_sign": {"agree": 4, "disagree": 0}, "on_each_pair's_order": {"agree": 6, "disagree": 0}, "mean_difference": -16.4, "mean_absolute_difference_as_percent_of_the_mean_size": 15.2, "mean_absolute_difference_in_changes_between_members_as_percent_of_their_mean_size": 20.6}, "LC-ωPBE-D3(BJ) against ωB97M-V": {"on_each_member's_sign": {"agree": 4, "disagree": 0}, "on_each_pair's_order": {"agree": 6, "disagree": 0}, "mean_difference": 7.82, "mean_absolute_difference_as_percent_of_the_mean_size": 7.2, "mean_absolute_difference_in_changes_between_members_as_percent_of_their_mean_size": 17.7}, "ωB97M-V in C-PCM against ωB97M-V": {"on_each_member's_sign": {"agree": 4, "disagree": 0}, "on_each_pair's_order": {"agree": 6, "disagree": 0}, "mean_difference": 4.07, "mean_absolute_difference_as_percent_of_the_mean_size": 4.2, "mean_absolute_difference_in_changes_between_members_as_percent_of_their_mean_size": 23.8}}}]}